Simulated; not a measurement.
{"formula": "Fr2BiF6", "space_group": "P-3m1", "property": "magnetic ground state among collinear orders", "method": {"name": "r²SCAN", "program": "dft", "known_error": "On insulators without a U in our tests, it told rightly whether a magnet has a net moment or is an antiferromagnet in 124 of 135, missed measured ordered moments by 0.4 μB on average, and gave an order to 9 of 22 that really have none."}, "notes": ["The moments are spins alone, and a site's is that within a sphere whose radius is about 0.4 of its atom's shortest bond.", "The values leave out spin–orbit coupling.", "Nearly all the compounds of Fr from which the hull is built are copies of like elements' compounds, so a missing competing phase is likelier than usual."], "caution": "Some of these results are doubtful; see the notes after them.", "values": {"magnetic_order": "antiferromagnetic", "kind_of_order_is_decided_in_this_method": true, "net_moment_μB_per_formula_unit": 0.0, "site_moments_μB": {"Bi": [0.14, -0.14], "F": [0.12, -0.12]}, "list_of_orders": [{"order": "the ground state's order (spins opposed in all of the F–F pairs at 3.32 Å and 2/3 at 3.51 Å)", "energy_meV_per_magnetic_atom": -0.4}, {"order": "spins opposed in none of the F–F pairs at 3.32 Å and 2/3 at 3.51 Å", "energy_meV_per_magnetic_atom": -0.3}, {"order": "spins opposed in all of the F–F pairs at 3.32 Å and none at 3.51 Å", "energy_meV_per_magnetic_atom": -0.3}, {"order": "parallel spins", "energy_meV_per_magnetic_atom": 0}]}, "structure": {"cell": {"a": 6.636, "c": 5.096}, "sites": [["Fr", "2d", "1/3", "2/3", 0.2974], ["Bi", "1a", 0, 0, 0], ["F", "6i", 0.1568, 0.8432, 0.7732]], "relaxed_in": "r²SCAN", "starting_structure": "a guess, made by putting other elements into another crystal's structure, with its cell estimated from like compounds, by learned potentials and a fit to DFT's volumes"}, "ground_state": {"method": "r²SCAN", "program": "dft", "energy_above_hull_meV_per_atom": 12}, "notes_on_the_results": {"notes": ["By their coarse meshes of k-points, the list's energies can be several meV off.", "Spins are parallel out to 3.12 Å, and opposed in all of the F–F pairs at 3.32 Å and in 2/3 at 3.51 Å. Each spin is spread over several atoms or lies between them. The spin density's absolute value adds up to 1.11 μB per formula unit, and the moments within atomic spheres, without their signs, to 0.87. The state that counts as parallel spins has a net moment of 1.00 μB per formula unit.", "This is the lowest state found from eight collinear starts. The list's distances and energies, per Bi or F atom, are from rougher runs with fewer k-points, on the structure relaxed from parallel spins. With the full k-points, and relaxed only where that promised a gain, this state lies 0.4 meV per Bi or F atom below parallel spins. Relaxing this order promised next to no gain, so its structure is the one to which the parallel start relaxed. The list leaves out the starts that lost their opposed spins, or that were compared only on other k-points.", "Where a spin is spread over several atoms, as here, the gap in r²SCAN was typically about half of HSE06's in our tests.", "By the formula's charges, its Bi has a partly filled s shell, so in the real crystal those ions may split into two valences, and have no moments. In our tests the lowest forms of BaBiO₃, SrBiO₃ and BiO₂ had two Bi sites and no moments."]}}